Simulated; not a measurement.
{"formula": "BaTa4S8", "space_group": "P-1", "property": "orbital make-up of the electronic states", "method": {"name": "r²SCAN+rVV10, with Löwdin's projections of the states", "program": "our DFT code", "known_error": "In our tests on 61 crystals, our DFT code and VASP agreed within 0.05 eV on a centre and 1 point on a share nine times in ten, but another choice of orbitals often changes a share by 10 to 60% of itself, and typically moves a centre by 0.1 eV, or by 0.3 for an early metal's d and 0.7 for a metal's p."}, "notes": ["Our DFT code projects the states on free atoms' orbitals, made orthogonal by Löwdin's method, and our own script averages over energy, so counts and shares are approximate.", "A shell's centre is the mean energy of the middle 80% of its filled states, over all its element's atoms, and its marks are the means around their 10% and 90% points. Its count includes its share of the bonds, so a formally empty shell has one too.", "Energies are from the Fermi level, and states are counted down to −17 eV. A shell may have gaps between its marks, so its centre is a mean and needn't be a level. Weight in a distant band can pull a mark far out, and the centre too.", "Densities of states are of both spins, and are converged to about 5%, except beside narrow peaks and in dips. Those at the Fermi level are averaged over about 0.1 eV, so beside a steep edge they take in its tail.", "The rest of the states lies in shells that aren't named, such as most elements' outer s, or in no orbital, as between the atoms. Most metals' empty p shells aren't projected on, so their neighbours' counts and shares take in part of that weight.", "The empty d shell of Ba is projected on for the shares, and not for the counts.", "The d shell of Ba is wide enough to take in part of the neighbours' states, so its weight at the Fermi level can be too high.", "These states are calculated without spin–orbit coupling, which would split Ba 5p and Ta 5d."], "values": {"filled_shells": {"Ba 5p": {"electrons_per_atom": 6.0, "centre_eV": -13.98, "lower_mark_eV": -15.0, "upper_mark_eV": -12.6}, "Ta 5d": {"electrons_per_atom": 3.9, "centre_eV": null, "lower_mark_eV": null, "upper_mark_eV": -0.3}, "S 3p": {"electrons_per_atom": 4.5, "centre_eV": -3.83, "lower_mark_eV": -5.9, "upper_mark_eV": -2.0}}, "states_at_the_fermi_level_per_eV_per_atom": 0.37, "mean_states_per_eV_per_atom_in_ranges_from_the_fermi_level": {"−1.5 to 0 eV": 0.31, "−0.3 to 0 eV": 0.52, "0 to 0.3 eV": 0.32, "0 to 1.5 eV": 0.15}, "shares_at_the_fermi_level_percent": {"Ta 5d": 73, "S 3p": 19, "Ba 5d": 2, "the rest": 6}, "states_at_the_fermi_level_per_eV_per_atom_of_its_element": {"Ba 5d": 0.097, "Ta 5d": 0.89, "S 3p": 0.12}}, "structure": {"cell": {"a": 5.821, "b": 6.714, "c": 13.909, "alpha": 83.06, "beta": 85.65, "gamma": 90}, "sites": [["Ba", "2i", 0.1961, 0.2488, 0.0044], ["Ta", "2i", 0.2103, 0.8208, 0.7157], ["Ta", "2i", 0.2179, 0.3211, 0.7163], ["Ta", "2i", 0.2884, 0.4257, 0.2833], ["Ta", "2i", 0.288, 0.9328, 0.2834], ["S", "2i", 0.0275, 0.045, 0.8303], ["S", "2i", 0.0272, 0.5396, 0.8304], ["S", "2i", 0.0655, 0.1, 0.6067], ["S", "2i", 0.0651, 0.5966, 0.6068], ["S", "2i", 0.4303, 0.6518, 0.393], ["S", "2i", 0.4367, 0.1516, 0.394], ["S", "2i", 0.4647, 0.7077, 0.17], ["S", "2i", 0.4874, 0.2076, 0.1696]], "relaxed_in": "r²SCAN+rVV10", "starting_structure": "a guess, made by putting other elements into another crystal's structure, and relaxing or resizing it with learned potentials"}, "ground_state": {"method": "r²SCAN+rVV10", "program": "our DFT code", "energy_above_hull_meV_per_atom": 45, "magnetic_order": "none"}, "notes_on_the_results": {"notes": ["Part of Ta 5d lies far down, among the s bands, which pull its lower mark down to −9.7 eV, and can pull its centre too, which comes out at −3.27 eV, so neither is given as a value.", "Within 1.5 eV of the Fermi level the density of states, per eV and atom and averaged over about 0.1 eV, is highest (0.95) at −0.40 eV. It stays above half of that from −0.58 to −0.12 eV. Unaveraged, it is under 0.002, as in a gap or a very light band, from about −1.52 to −0.82 eV."]}, "run_times": {"this_property": ["Our DFT code, r²SCAN+rVV10 single point with density of states, 2 runs (26 atoms, 108 k-points, 600-point k-mesh for the density of states): 3.1 to 3.6 min each on 16 vCPUs (AMD EPYC).", "Of these, the runs added for the analysis of the shells (methods run: r²SCAN+rVV10) used 49 vCPU-minutes.", "Of these, the runs added for the analysis of the Fermi level (methods run: r²SCAN+rVV10) used 58 vCPU-minutes.", "A calculation may also rest on runs that weren't added for it."]}}